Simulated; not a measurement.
{"series": "Adsorption of the hydrides of C, N, O and F on GaAs(100)-(2×2), ending in As–S pairs", "what_changes": "the element", "about": "These values are gathered from the members' own records, and the series may have further members that aren't given here. A pair of members is compared in the methods that have both. The methods disagree on it if two put it in opposite orders, each by more than any stated margin, and it's otherwise too close to tell if one is within that margin. Signs are counted likewise. A percentage is null where the mean size is within the margin. Agreement between methods doesn't show that they're right.", "quantities": [{"quantity": "adsorption energy, in eV", "methods_and_checks": ["Plane-wave PAW DFT, with one adsorbate in a periodic slab's cell. A learned potential proposed the poses, r²SCAN+rVV10 relaxed the best, and the other functionals took its lowest structure, which they relaxed again on metals and left as it was elsewhere, so another form may be lower in them. Each value is for the lowest structure found in which the adsorbate stays whole, counted from the clean slab and the free adsorbate, and is negative for binding. A member that reacted in every start, or in effect in its lowest structure, is missing. Reactions weren't searched for and no barrier was calculated, so a member with no remark on a lower product may be only metastable too. Members can also differ in their cell, as each one's coverage shows, and unlike surfaces in their slab's thickness and in how fully they're ended."], "members": [{"member": "CH4", "note": "0.8 per nm²; no bond to the surface; its class is unchecked against measurements", "r²SCAN+rVV10": -0.2, "rev-vdW-DF2": -0.17, "RPBE-D3": -0.19, "HSE06-D3": -0.23, "ωB97M-V": -0.24}, {"member": "NH3", "note": "0.8 per nm²; N partly bonded to the surface's As at 2.35 Å, hydrogen-bonded; its class is unchecked against measurements", "r²SCAN+rVV10": -0.53, "rev-vdW-DF2": -0.47, "RPBE-D3": -0.42, "HSE06-D3": -0.52, "ωB97M-V": -0.49}, {"member": "H2O", "note": "0.8 per nm²; hydrogen-bonded; its class is unchecked against measurements", "r²SCAN+rVV10": -0.45, "rev-vdW-DF2": -0.39, "RPBE-D3": -0.36, "HSE06-D3": -0.42, "ωB97M-V": -0.46}, {"member": "HF", "note": "0.8 per nm²; hydrogen-bonded; its class is unchecked against measurements", "r²SCAN+rVV10": -0.39, "rev-vdW-DF2": -0.35, "RPBE-D3": -0.3, "HSE06-D3": -0.34, "ωB97M-V": -0.36}], "agreement": {"margin": 0.05, "all methods": {"on_each_member's_sign": {"agree": 4, "disagree": 0}, "on_each_pair's_order": {"agree": 4, "disagree": 0, "too_close_to_tell": 2}}, "rev-vdW-DF2 against r²SCAN+rVV10": {"on_each_member's_sign": {"agree": 4, "disagree": 0}, "on_each_pair's_order": {"agree": 5, "disagree": 0, "too_close_to_tell": 1}, "mean_difference": 0.0475, "mean_absolute_difference_as_percent_of_the_mean_size": 12.1, "mean_absolute_difference_in_changes_between_members_as_percent_of_their_mean_size": 10.5}, "RPBE-D3 against r²SCAN+rVV10": {"on_each_member's_sign": {"agree": 4, "disagree": 0}, "on_each_pair's_order": {"agree": 6, "disagree": 0}, "mean_difference": 0.075, "mean_absolute_difference_as_percent_of_the_mean_size": 19.1, "mean_absolute_difference_in_changes_between_members_as_percent_of_their_mean_size": 28.6}, "HSE06-D3 against r²SCAN+rVV10": {"on_each_member's_sign": {"agree": 4, "disagree": 0}, "on_each_pair's_order": {"agree": 6, "disagree": 0}, "mean_difference": 0.015, "mean_absolute_difference_as_percent_of_the_mean_size": 7.6, "mean_absolute_difference_in_changes_between_members_as_percent_of_their_mean_size": 24.8}, "ωB97M-V against r²SCAN+rVV10": {"on_each_member's_sign": {"agree": 4, "disagree": 0}, "on_each_pair's_order": {"agree": 5, "disagree": 0, "too_close_to_tell": 1}, "mean_difference": 0.005, "mean_absolute_difference_as_percent_of_the_mean_size": 7.6, "mean_absolute_difference_in_changes_between_members_as_percent_of_their_mean_size": 26.7}}}]}